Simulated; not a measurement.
{"formula": "BaSrB2O5", "space_group": "P2_1/c", "property": "effective masses", "method": {"name": "r²SCAN without spin–orbit coupling or phonons, as the bare bands' conductivity masses, averaged over each edge's carriers at 300 K", "program": "The DFT code and BoltzTraP2 26.3.1", "known_error": "We have no test on bands as narrow as its holes', whose masses depend strongly on the functional, and whose real carriers often hop as small polarons, while in our tests the electrons' masses of 12 semiconductors were 8% off HSE06's."}, "notes": ["A carrier's mass is the harmonic mean over directions.", "The distance to the next band is the least at one k-point, among the states within 0.1 eV of the edge.", "Coordinates of k are in the reciprocal axes of the conventional cell.", "The remaining notes are on the crystal's structure and ground state.", "The gap in r²SCAN is typically 20 to 30% too narrow, by our tests."], "caution": "Some of these results are doubtful; see the notes after them.", "values": {"electron_mass_mₑ": 0.51, "electron_masses_by_direction_mₑ": {"at 13° from a": 0.47, "along b": 0.53, "at 13° from the normal to the ab plane": 0.55}, "electron_density_of_states_mass_mₑ": 0.51, "effective_density_of_conduction_states_at_300_K_per_cm3": 9.1e+18, "conduction_bottom_at": "Γ", "distance_to_the_next_conduction_band_eV": 0.15, "hole_mass_mₑ": 11, "hole_masses_by_direction_mₑ": {"at 16° from the normal to the ab plane": 8.3, "along b": 9.9, "at 16° from a": 22}, "hole_density_of_states_mass_mₑ": 11, "effective_density_of_valence_states_at_300_K_per_cm3": 9.7e+20, "valence_top_at": "near k = (0.25, 0, −0.28)", "distance_to_the_next_valence_band_eV": 0.0}, "structure": {"cell": {"a": 6.88, "b": 20.963, "c": 8.287, "beta": 117.54}, "sites": [["Ba", "4e", 0.0014, 0.221, 0.2571], ["Ba", "4e", 0.4715, 0.0353, 0.2347], ["Sr", "4e", 0.0252, 0.5815, 0.7906], ["Sr", "4e", 0.4854, 0.1636, 0.733], ["B", "4e", 0.1398, 0.0722, 0.3907], ["B", "4e", 0.1422, 0.5578, 0.4334], ["B", "4e", 0.3589, 0.6874, 0.1139], ["B", "4e", 0.3543, 0.1868, 0.0635], ["O", "4e", 0.0513, 0.0885, 0.1989], ["O", "4e", 0.1208, 0.1179, 0.4975], ["O", "4e", 0.2313, 0.5793, 0.6077], ["O", "4e", 0.2265, 0.5081, 0.38], ["O", "4e", 0.247, 0.0161, 0.4465], ["O", "4e", 0.2718, 0.7467, 0.0868], ["O", "4e", 0.2649, 0.2385, 0.1017], ["O", "4e", 0.2646, 0.1567, 0.9005], ["O", "4e", 0.3601, 0.6475, 0.9858], ["O", "4e", 0.4456, 0.6616, 0.2967]], "relaxed_in": "r²SCAN", "starting_structure": "a guess, made by putting other elements into another crystal's structure, and relaxing or resizing it with learned potentials"}, "ground_state": {"method": "r²SCAN", "program": "dft", "energy_above_hull_meV_per_atom": 0, "magnetic_order": "none"}, "notes_on_the_results": {"notes": ["The valence band comes within 0.02 eV of its top at Γ too.", "A check of the slopes at some points suggests that the interpolation makes the electrons about 8% too heavy."]}, "run_times": {"this_property": ["r²SCAN single point with band energies, 7 runs (72 atoms, 10 k-points): from 19 s (bands at 1 k-point) to 5.1 min (bands at 320 k-points) on 16 vCPUs (AMD EPYC), summing to 14 min.", "BoltzTraP2, band interpolation and Boltzmann transport (72 atoms, 18 bands, 440 irreducible k-points): 13 s on 4 vCPUs (Intel Xeon).", "Together these used 3.8 vCPU-hours."]}}